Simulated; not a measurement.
{"film": "amorphous In–Ga–Zn oxide (In:Ga:Zn = 2:1:1)", "defect": "one H in an oxygen vacancy", "series": "Single H atoms in oxygen vacancies in amorphous In–Ga–Zn oxide (In:Ga:Zn = 2:1:1), from site to site", "method": "Plane-wave PAW DFT in our DFT code, at the one k-point (¼, ¼, ¼) and at the film's own fixed lattice. r²SCAN found the structures, with the middle of a smooth cutoff at 330 eV in the searches and then at 540 eV. HSE06, DD-PBE0 and HISS are single points at those structures, at 510 eV. DD-PBE0 has 1/ε∞ = 0.267 of exact exchange, by the film's calculated ε∞, and HISS is a double range-separated hybrid. An even number of electrons was relaxed without spin, and then tested for a lower magnetic state in r²SCAN, but in the hybrids only at saddles with a narrow gap. \"HSE06, relaxed\" is no single point, but has each structure converged again in HSE06. At each charge DFT relaxed starting structures about the site, and for a full shell that stayed there a learned potential proposed more. The lowest form at the site was taken, which needn't be the lowest in the cell. Where hops were searched, it then settled, step by step, into any lower minimum that it reaches with its electrons kept, either over less than 0.2 eV or, if that minimum is no hop away, by a way no higher than its lowest hop. Values are for the settled form unless they say otherwise. Only forms with the H on metal were searched, and a hydroxyl beside trapped electrons may lie lower. Further electrons count as the defect's if a metal within 4.2 Å of the H has a good share of them, so their trap may be a new bond beside it. Some starts at −1 moved metals or an O by 1 to 3 Å to make room for one, and how fast such a form arises is unknown. The learned potential followed up only the first round of those starts, and only where that gave a new or lower form. A hop moves an O or H by over 1.5 Å to another site, or changes what an H is bonded to. It keeps any trapped electrons at every minimum and saddle on its way, and in r²SCAN has a barrier back of at least 0.15 eV. Its barrier is r²SCAN's highest saddle over the start, with no zero-point energy or correction for images. Where it has several, those within 0.1 eV of that one were tested too, and some lower ones, as where its prefactor is large. Its rate adds the waiting time over any of them that lengthens the wait by a quarter or more in some method. An untested one may still be the slowest. A rate is along that one way, and counts no time in any minimum but the start. A hop's end may fall further. A single hop may be undone, so these aren't the activation energies of diffusion. Climbing-image nudged elastic bands (NEBs) ran towards the likeliest neighbouring minima. A saddle was sought at each hump, and any that converged was relaxed down both sides, until saddles, or NEBs with no hump, joined the two ends, or a few rounds had run. The lowest hops found are given, with each sort of end in turn. Rates are from harmonic transition-state theory with quantum modes and no thermal expansion, times Skodje and Truhlar's tunnelling factor for a parabolic barrier. A prefactor is one saddle's rate divided by exp(−barrier/kT), so it includes the zero-point energy, which the barrier leaves out. Every method's rate has r²SCAN's prefactor, in which any other mode within 15 cm⁻¹ of zero counts as 15. The modes are the whole cell's, at the lower cutoff. Structures and charges are r²SCAN's. In, Ga and Zn count as bonded to O within 2.65, 2.35 and 2.5 Å, and to H within 2.45, 2.2 and 2.25. A bond to O is broken or made if it passes that by 0.15 Å on both sides. Coordinates are in Å from the O, the vacant site, the H or the middle of two H.", "film's_making": "The film is modelled by 8 cubic, periodic and stoichiometric cells of 171 atoms, with no surface and no hydrogen of their own. A learned potential cooled each from a melt, at 10 K/ps from 1,900 to 700 K, at no pressure. r²SCAN relaxed the cells to zero pressure, though a cube keeps a shear stress of about 1 GPa, and aged them: it put a vacancy (neutral, and +2) or a proton at each O, or a hydride beside each metal atom, relaxed, undid that and relaxed again, and kept any form that was over 0.04 eV lower with no O–O or metal–metal bond. A wider search can still find lower ones. A sputtered or ALD film isn't made so, and its structure may differ.", "known_errors": "At 34 sites r²SCAN's search was repeated with twice the effort and another seed. Of their 50 lowest barriers, 37 stayed within 0.05 eV. The rest moved by a median of 24%, and three several-fold, mostly as the defect began in another form. At the full cutoff and with opposite finite differences, 12 hops' r²SCAN prefactors moved by 0.08 of a decade (root mean square; 20%), but the harmonic approximation itself wasn't tested. Converged again in cells eight times as large, in r²SCAN at the lower cutoff, 61 barriers moved by 0.10 eV (root mean square; 12% of their mean), and most where the defect rearranges the film widely. Nine more had saddles whose filled level lay over r²SCAN's conduction edge or within 0.3 eV of it, and at least four of those ionised. Even with their electrons kept at the defect, the nine fell by 25% on average (17% in HSE06 at those structures), and two by over 75%. At the same structures, 31 r²SCAN barriers differed in VASP by 0.05 eV (root mean square; 6%). Against the RPA at the same structures, 36 barriers of defects with H were on average 12% lower in r²SCAN, and 7 to 8% in HSE06 and DD-PBE0, while HISS's scattered by 12%. For 24 of bare vacancies, the root mean square difference was 5% in HSE06 and DD-PBE0, 10% in r²SCAN and 14% in HISS.", "lab_check": "We found no measured barrier or rate that is known to be this defect's, so these values are unchecked. Models of films' anneals and transistors' drift that were built on like calculations have missed their tests against measurements.", "cell": {"atoms": "In36 Ga18 Zn18 O99", "side_Å": 13.0, "film's_density_g/cm³": 6.1}, "site": "cell 6, site 99 (In2Ga), an O that was chosen at random, apart from its cell's others", "charges": [{"charge": "+1", "start": {"vacant_O_site_in_the_perfect_film": {"its_metals_(and_how_many_O_each_has)": "Ga at 1.87 Å (4 O), In at 2.05 Å (5 O), In at 2.14 Å (6 O)", "Bader_charge_e": -1.28, "electron's_potential_energy_over_the_mean_at_O_eV": -0.15}, "hydrogen_is": "H on metal", "hydrogen": [{"nearest_O_Å": 2.896, "its_metals": "In at 1.83 Å (4 O), In at 2.09 Å (5 O)", "Bader_charge_e": -0.41}]}, "search": "51 relaxations at neighbouring places, 41 NEBs and 47 saddles", "hops": [{"hop": "from H on metal to a hydroxyl", "saddles_on_the_way": 2, "H_moves_Å": [1.73], "film's_change": {"furthest_move": "O by 0.86 Å", "move_over_0.5_Å": "2 O and 1 In", "bonds_broken": "2 In–O and 2 Zn–O"}, "saddle": {"its_unstable_mode_moves_most": "H", "hydrogen": [{"nearest_O_Å": 1.57, "its_metals": "In at 2.01 Å (4 O), In at 2.32 Å (5 O)", "Bader_charge_e": -0.07}], "atoms_within_3.5_Å_of_the_moving_H_xyz": "H 0.00 0.00 0.00; O -1.38 0.41 0.62; In 1.92 0.00 -0.59; In -0.78 -1.35 -1.72; Ga -2.01 1.47 -0.73; O -1.97 0.39 -2.28; O -0.84 2.83 -1.19; O -0.99 -1.70 2.62; O 2.13 2.46 -0.88; In -2.07 0.08 2.69; O 0.21 -0.25 -3.44; O 1.05 -2.59 -2.10", "imaginary_wavenumber_cm⁻¹": 1074}, "end": {"hydrogen_is": "a hydroxyl", "hydrogen": [{"nearest_O_Å": 0.971, "next_O_Å": 2.66, "between_those_O_Å": 2.96, "nearest_O's_metals": "Ga at 1.88 Å (4 O), In at 2.25 Å (6 O)", "Bader_charge_e": 0.56}], "trapped_electrons": {"of_the_highest_filled_level": "In with 3 O has 20% (and gains 0.74 e), In with 5 O has 11% (and gains 0.40 e)", "closest_of_those_metals": "In–In at 2.96 Å, against 3.60 in the perfect film"}}, "end_over_the_start_eV": {"r²SCAN": -0.65, "HSE06": -0.84, "DD-PBE0": -0.84, "HISS": -0.9, "HSE06, relaxed": -0.84}, "barrier_eV": {"r²SCAN": 0.71, "HSE06": 0.67, "DD-PBE0": 0.69, "HISS": 0.74, "HSE06, relaxed": 0.67}, "barrier's_range_across_methods": {"eV": 0.07, "percent_of_their_mean": 10}, "zero-point_change_eV": -0.03, "rates": {"100 °C": {"prefactor_THz": 170.0, "log10_of_the_rate_per_second": {"r²SCAN": 4.7, "HSE06": 5.2, "DD-PBE0": 5.0, "HISS": 4.3, "HSE06, relaxed": 5.2}, "range_in_decades": 0.9, "H's_rate_over_D's": 2.9}, "250 °C": {"prefactor_THz": 93.0, "log10_of_the_rate_per_second": {"r²SCAN": 7.1, "HSE06": 7.5, "DD-PBE0": 7.4, "HISS": 6.9, "HSE06, relaxed": 7.5}, "range_in_decades": 0.6, "H's_rate_over_D's": 2.0}, "400 °C": {"prefactor_THz": 74.0, "log10_of_the_rate_per_second": {"r²SCAN": 8.6, "HSE06": 8.8, "DD-PBE0": 8.7, "HISS": 8.4, "HSE06, relaxed": 8.8}, "range_in_decades": 0.5, "H's_rate_over_D's": 1.7}}}, {"hop": "from H on metal to a hydroxyl", "saddles_on_the_way": 3, "H_moves_Å": [2.14], "film's_change": {"furthest_move": "Ga by 1.20 Å", "move_over_0.5_Å": "1 Ga and 4 O", "bonds_broken": "4 In–O, 1 Ga–O and 3 Zn–O", "bonds_made": "3 In–O and 1 Ga–O"}, "saddle": {"its_unstable_mode_moves_most": "H", "hydrogen": [{"nearest_O_Å": 1.473, "its_metals": "In at 1.98 Å (4 O), In at 2.28 Å (5 O)", "Bader_charge_e": -0.12}], "atoms_within_3.5_Å_of_the_moving_H_xyz": "H 0.00 0.00 0.00; O -0.30 -0.32 -1.41; In 1.68 0.08 1.04; Ga -1.60 0.97 1.18; In -1.28 -1.88 0.09; O -2.56 -0.22 0.17; O 2.51 0.24 -0.97; Ga -0.87 1.26 -2.30; O -0.99 2.54 0.49; O 0.59 -2.81 -0.31; In 1.63 -1.49 -1.88; O 1.97 2.35 0.87; O 2.73 -1.82 0.97; O 0.48 2.43 -2.46", "imaginary_wavenumber_cm⁻¹": 1252}, "end": {"hydrogen_is": "a hydroxyl", "hydrogen": [{"nearest_O_Å": 0.972, "next_O_Å": 2.38, "between_those_O_Å": 2.78, "nearest_O's_metals": "Ga at 1.91 Å (4 O), In at 2.34 Å (6 O), In at 2.47 Å (5 O)", "Bader_charge_e": 0.53}], "trapped_electrons": "weren't traced to particular atoms"}, "end_over_the_start_eV": {"r²SCAN": 0.53, "HSE06": 0.31, "DD-PBE0": 0.32, "HISS": 0.3, "HSE06, relaxed": 0.32}, "barrier_eV": {"r²SCAN": 1.55, "HSE06": 1.47, "DD-PBE0": 1.48, "HISS": 1.53, "HSE06, relaxed": 1.47}, "barrier's_range_across_methods": {"eV": 0.08, "percent_of_their_mean": 5}, "zero-point_change_eV": 0.0, "rates": {"100 °C": {"prefactor_THz": 14.0, "log10_of_the_rate_per_second": {"r²SCAN": -7.8, "HSE06": -6.7, "DD-PBE0": -6.9, "HISS": -7.5, "HSE06, relaxed": -6.8}, "range_in_decades": 1.1, "H's_rate_over_D's": 3.2}, "250 °C": {"prefactor_THz": 6.7, "log10_of_the_rate_per_second": {"r²SCAN": -2.1, "HSE06": -1.3, "DD-PBE0": -1.4, "HISS": -1.9, "HSE06, relaxed": -1.4}, "range_in_decades": 0.8, "H's_rate_over_D's": 2.0}, "400 °C": {"prefactor_THz": 5.3, "log10_of_the_rate_per_second": {"r²SCAN": 1.1, "HSE06": 1.7, "DD-PBE0": 1.6, "HISS": 1.3, "HSE06, relaxed": 1.7}, "range_in_decades": 0.6, "H's_rate_over_D's": 1.7}}}, {"hop": "from H on metal to a hydroxyl", "saddles_on_the_way": 1, "H_moves_Å": [3.1], "film's_change": {"furthest_move": "Ga by 0.88 Å", "move_over_0.5_Å": "1 Ga, 2 In and 2 O", "bonds_broken": "4 In–O and 1 Ga–O", "bonds_made": "1 Ga–O"}, "saddle": {"its_unstable_mode_moves_most": "H", "hydrogen": [{"nearest_O_Å": 1.417, "next_O_Å": 2.44, "between_those_O_Å": 2.74, "nearest_O's_metals": "Ga at 1.95 Å (4 O), In at 2.27 Å (6 O), In at 2.29 Å (6 O), In at 2.55 Å (5 O)", "its_metals": "In at 1.93 Å (5 O), In at 2.00 Å (4 O)", "Bader_charge_e": -0.06}], "atoms_within_3.5_Å_of_the_moving_H_xyz": "H 0.00 0.00 0.00; O 0.26 -1.08 -0.88; In -1.88 0.22 -0.41; In 1.11 1.56 0.57; Ga 1.44 -1.92 0.44; O 2.28 -0.33 0.81; O -0.88 1.36 -2.16; In 1.07 0.29 -2.53; O 1.96 1.87 -1.40; O 0.40 -2.69 1.74; In -1.03 -2.42 -2.17; O -3.19 -1.23 0.45; O -2.54 -0.88 -2.18", "imaginary_wavenumber_cm⁻¹": 1306}, "end": {"hydrogen_is": "a hydroxyl", "hydrogen": [{"nearest_O_Å": 0.981, "next_O_Å": 2.02, "between_those_O_Å": 2.98, "nearest_O's_metals": "In at 2.16 Å (6 O), In at 2.25 Å (5 O), In at 2.56 Å (6 O)", "Bader_charge_e": 0.59}], "trapped_electrons": {"of_the_highest_filled_level": "In with 3 O has 28% (and gains 0.81 e), In with 5 O has 12% (and gains 0.32 e)", "closest_of_those_metals": "In–In at 2.94 Å, against 3.60 in the perfect film"}}, "end_over_the_start_eV": {"r²SCAN": 0.25, "HSE06": 0.06, "DD-PBE0": 0.05, "HISS": 0.01, "HSE06, relaxed": 0.06}, "barrier_eV": {"r²SCAN": 1.7, "HSE06": 1.71, "DD-PBE0": 1.74, "HISS": 1.87, "HSE06, relaxed": 1.7}, "barrier's_range_across_methods": {"eV": 0.17, "percent_of_their_mean": 10}, "zero-point_change_eV": -0.03, "rates": {"100 °C": {"prefactor_THz": 340.0, "log10_of_the_rate_per_second": {"r²SCAN": -8.5, "HSE06": -8.6, "DD-PBE0": -8.9, "HISS": -10.8, "HSE06, relaxed": -8.5}, "range_in_decades": 2.3, "H's_rate_over_D's": 3.4}, "250 °C": {"prefactor_THz": 140.0, "log10_of_the_rate_per_second": {"r²SCAN": -2.2, "HSE06": -2.4, "DD-PBE0": -2.6, "HISS": -3.9, "HSE06, relaxed": -2.3}, "range_in_decades": 1.7, "H's_rate_over_D's": 2.0}, "400 °C": {"prefactor_THz": 110.0, "log10_of_the_rate_per_second": {"r²SCAN": 1.3, "HSE06": 1.2, "DD-PBE0": 1.0, "HISS": 0.0, "HSE06, relaxed": 1.3}, "range_in_decades": 1.3, "H's_rate_over_D's": 1.7}}}]}], "note_on_the_runs": "A run of rough relaxations has up to four, with the time of all and the steps of the longest.", "run_times": ["rough r²SCAN relaxations of a search, in our DFT code, 18 runs (171 atoms): 293 to 548 s each on 8 vCPUs (AMD EPYC).", "rough r²SCAN bands, with their saddles and descents, in our DFT code, 41 runs (171 atoms): 147 to 1,578 s each on 8 vCPUs (AMD EPYC).", "r²SCAN saddle search and single point, in our DFT code, 3 runs (171 atoms): 294 to 342 s each on 8 vCPUs (AMD EPYC).", "single points in HSE06, DD-PBE0, HISS, with the search for lower states, in our DFT code, 5 runs (171 atoms): 41 to 54 s each on one H200.", "HSE06 saddle search and single point, in our DFT code, 2 runs (171 atoms): 36 to 39 s each on one H200.", "r²SCAN relaxation and single point, in our DFT code, 3 runs (171 atoms): 239 to 312 s each on 8 vCPUs (AMD EPYC).", "HSE06 relaxation and single point, in our DFT code, 3 runs (171 atoms): 27 to 35 s each on one H200.", "the whole cell's rough r²SCAN force constants, by finite differences, in our DFT code, 4 runs (171 atoms): 172 to 207 s each on one H200.", "single points in HSE06, DD-PBE0, HISS, with the search for lower states, in our DFT code (171 atoms): 53 s on one H100.", "HSE06 saddle search and single point, in our DFT code (171 atoms): 33 s on one H100."]}